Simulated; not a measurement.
{"series": "Adsorption of the compounds MCl4 on amorphous Si₃N₄ with 4.3 F and 4.3 NH per nm²", "what_changes": "the central atom M", "about": "These values are gathered from the members' own records, and the series may have further members that aren't given here. A pair of members is compared in the methods that have both. The methods disagree on it if two put it in opposite orders, each by more than any stated margin, and it's otherwise too close to tell if one is within that margin. Signs are counted likewise. A percentage is null where the mean size is within the margin. Agreement between methods doesn't show that they're right.", "quantities": [{"quantity": "adsorption energy, in eV", "methods_and_checks": ["Plane-wave PAW DFT, with one adsorbate in a periodic slab's cell. A learned potential proposed the poses, r²SCAN+rVV10 relaxed the best, and the other functionals took its lowest structure, which they relaxed again on metals and left as it was elsewhere, so another form may be lower in them. Each value is for the lowest structure found in which the adsorbate stays whole, counted from the clean slab and the free adsorbate, and is negative for binding. A member that reacted in every start, or in effect in its lowest structure, is missing. Reactions weren't searched for and no barrier was calculated, so a member with no remark on a lower product may be only metastable too. Members can also differ in their cell, as each one's coverage shows, and unlike surfaces in their slab's thickness and in how fully they're ended."], "members": [{"member": "SiCl4", "note": "0.9 per nm²; no bond to the surface; counted from a metastable form of the clean slab; its class is unchecked against measurements", "r²SCAN+rVV10": -0.47, "rev-vdW-DF2": -0.42, "RPBE-D3": -0.45, "HSE06-D3": -0.6, "ωB97M-V": -0.54}, {"member": "ZrCl4", "note": "0.9 per nm²; Zr bonded to the surface's N at 2.42 Å, hydrogen-bonded; counted from a metastable form of the clean slab; its class is unchecked against measurements", "r²SCAN+rVV10": -0.97, "rev-vdW-DF2": -0.8, "RPBE-D3": -0.87, "HSE06-D3": -1.16, "ωB97M-V": -1.07}, {"member": "HfCl4", "note": "0.9 per nm²; Hf bonded to the surface's N at 2.38 Å, hydrogen-bonded; counted from a metastable form of the clean slab; its class is unchecked against measurements", "r²SCAN+rVV10": -0.98, "rev-vdW-DF2": -0.8, "RPBE-D3": -0.86, "HSE06-D3": -1.17, "ωB97M-V": -1.08}], "agreement": {"margin": 0.05, "all methods": {"on_each_member's_sign": {"agree": 3, "disagree": 0}, "on_each_pair's_order": {"agree": 2, "disagree": 0, "too_close_to_tell": 1}}, "rev-vdW-DF2 against r²SCAN+rVV10": {"on_each_member's_sign": {"agree": 3, "disagree": 0}, "on_each_pair's_order": {"agree": 2, "disagree": 0, "too_close_to_tell": 1}, "mean_difference": 0.133, "mean_absolute_difference_as_percent_of_the_mean_size": 16.5, "mean_absolute_difference_in_changes_between_members_as_percent_of_their_mean_size": 25.5}, "RPBE-D3 against r²SCAN+rVV10": {"on_each_member's_sign": {"agree": 3, "disagree": 0}, "on_each_pair's_order": {"agree": 2, "disagree": 0, "too_close_to_tell": 1}, "mean_difference": 0.08, "mean_absolute_difference_as_percent_of_the_mean_size": 9.9, "mean_absolute_difference_in_changes_between_members_as_percent_of_their_mean_size": 19.6}, "HSE06-D3 against r²SCAN+rVV10": {"on_each_member's_sign": {"agree": 3, "disagree": 0}, "on_each_pair's_order": {"agree": 2, "disagree": 0, "too_close_to_tell": 1}, "mean_difference": -0.17, "mean_absolute_difference_as_percent_of_the_mean_size": 21.1, "mean_absolute_difference_in_changes_between_members_as_percent_of_their_mean_size": 11.8}, "ωB97M-V against r²SCAN+rVV10": {"on_each_member's_sign": {"agree": 3, "disagree": 0}, "on_each_pair's_order": {"agree": 2, "disagree": 0, "too_close_to_tell": 1}, "mean_difference": -0.09, "mean_absolute_difference_as_percent_of_the_mean_size": 11.2, "mean_absolute_difference_in_changes_between_members_as_percent_of_their_mean_size": 5.9}}}]}